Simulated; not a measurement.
{"material": "P4/nmm LaOF(001) on I4/mmm Ca₄Bi₂O(001)", "family": "junctions of semiconductors and insulators", "design": {"substrate": "Ca4Bi2O", "film": "LaOF", "fit": 1}, "method": "One abrupt interface between two stoichiometric slabs in vacuum, at 0 K, with the film strained to the substrate. Indices are on the axes of each space group's standard setting. Each crystal was relaxed beforehand in r²SCAN+rVV10 in VASP. The learned potential PET-MAD ranked its faces and endings, and with D3 chose the arrangement, and but for magnetic metals and some other magnets set the film's thinning and inner displacements and each slab's far face, which DFT holds as they are. r²SCAN+rVV10 in our DFT code (PAW, 480 eV, dipole correction) relaxed up to 6 Å on each side of the interface, and the same atoms of each slab alone, for up to three pairs of endings. The values are those of the pair with the highest work of separation less the cost of its two cuts, which is the potential's less what the bare slabs gain in DFT. Band edges are those of the unstrained bulk crystals in HSE06, plus any spin–orbit shift from r²SCAN in VASP, lined up by the atoms' potentials in each slab's middle, and followed to the interface along any field there.", "check_against_measurements": {"summary": "The valence offsets were compared with published measurements on 103 pairs, whatever face was measured, and the conduction offsets on 40, many of them derived from measured gaps. They were 0.91 and 0.93 eV off (root mean square). Half of the valence offsets were within 0.38 eV, but 19 missed by over 1 eV, and the worst by 3.9 eV. Sorted afterwards, those with a face that is said to be made neutral by a partly filled plane, or with a warning of a field, did no better than predicting no change, and those with a gap of over 6 eV were about 1.2 eV off. The work and the dipole are unchecked. About a fifth of the library was added after this comparison: most of its magnets, ordered alloys and semimetals, every crystal of over 24 atoms, and those with Pr, Nd or a noble gas.", "properties": {"valence offset": {"bar": "missed, with a mean error in a change of 0.92 eV, against a bar of 0.35 and 1.76 for predicting no change", "least_change_taken_as_resolved": "0.95 eV"}, "conduction offset": {"bar": "missed, with a mean error in a change of 0.70 eV, against a bar of 0.35 and 1.42 for predicting no change", "least_change_taken_as_resolved": "0.95 eV"}}}, "known_limit": "Our DFT code often warns that a k-mesh, which is shifted off Γ, lacks the crystal's symmetry. For 107 bulk crystals with that warning, the HSE06 gaps were within 0.1 eV of VASP's. Its effect on the slabs is untested.", "warnings": ["Nothing tests how far the two crystals would react in time, or whether this interface could be grown. Other faces, endings or oxygen contents can give very different values."], "caution": "Some of these results are doubtful; see the notes after them.", "substrate": {"formula": "Ca4Bi2O", "space_group": "I4/mmm", "lattice_lengths_A": [4.722, 4.722, 16.466], "face": "(001)", "cells_in_the_ending": 1, "outer_planes_before_relaxing": "Ca, Bi at 0.4 Å, Ca₂O at 2.7 Å", "on_the_relaxed_bare_face": "each element's outermost atom lies at a depth of 0.0 Å for Ca, 0.2 Å for Bi and 2.5 Å for O", "hse06_gap_eV": 0.92, "r2scan_rvv10_gap_without_spin_orbit_coupling_eV": 1.15, "spin_orbit_coupling_included": true, "bare_ionisation_energy_eV": 3.53, "bare_electron_affinity_eV": 2.61}, "film": {"formula": "LaOF", "space_group": "P4/nmm", "lattice_lengths_A": [4.059, 4.059, 5.797], "face": "(001)", "cells_in_the_ending": 1, "outer_planes_before_relaxing": "F, La at 1.6 Å, O₂ at 2.9 Å (the cut goes through a plane of F₂, and leaves it partly filled, with F)", "on_the_relaxed_bare_face": "each element's outermost atom lies at a depth of 0.0 Å for F, 1.4 Å for La and 2.4 Å for O", "note": "The lattice lengths are the unstrained crystal's, and the bare levels the strained film's.", "hse06_gap_eV": 6.39, "r2scan_rvv10_gap_without_spin_orbit_coupling_eV": 5.02, "spin_orbit_coupling_included": true, "bare_ionisation_energy_eV": 7.56, "bare_electron_affinity_eV": 1.16}, "fit": "5 cells of LaOF(001) on 4 of Ca₄Bi₂O(001), with [2-10] along [010], in 89.2 Å² and 204 atoms; the film is strained by +4.1% and +4.1% in the plane and −2.7% along its normal", "values": {"valence_offset_eV": -4.08, "conduction_offset_eV": 1.39, "work_of_separation_J_per_m2": 0.98, "shortest_distance_across_A": 2.18, "interface_dipole_eV": -0.06, "alignment": "straddling (type I), with the lower conduction edge in Ca₄Bi₂O and the higher valence edge in Ca₄Bi₂O"}, "standard_errors": {}, "definitions": {"valence_offset_eV": "The film's valence edge less the substrate's.", "conduction_offset_eV": "The film's conduction edge less the substrate's.", "work_of_separation_J_per_m2": "The energy to part the interface into two relaxed slabs, with the film still strained.", "shortest_distance_across_A": "The shortest distance between an atom of the substrate and one of the film.", "interface_dipole_eV": "How far joining raises the film's levels against the substrate's, from where a common vacuum level puts them."}, "search": ["the learned potential PET-MAD, with D3's dispersion, relaxed 32 placings, and has a work of separation of 1.11 J/m² for this one", "Ca₄Bi₂O ends, before relaxing and in one cell of its face, in Ca, Bi at 0.4 Å, Ca₂O at 2.7 Å", "LaOF ends, before relaxing and in one cell of its face, in F, La at 1.6 Å, O₂ at 2.9 Å (the cut goes through a plane of F₂, and leaves it partly filled, with F)"], "other_endings": [], "bonding": "shortest distance across 2.18 Å (F–Ca, the film's atom first); contacts within 1.17 times their covalent radii and 0.7 Å of both atoms' shortest: F–Ca 5.6 per nm² at 2.18–2.34 Å, La–Bi 2.2 per nm² at 3.66–3.86 Å", "structure": {"cell_A": [[9.444, 0.0, 0.0], [0.0, 9.444, 0.0], [0.0, 0.0, 60.48]], "symbols": "Ca Bi Ca Ca O Bi Ca Ca Bi Ca Ca O Bi Ca Ca Bi Ca Ca O Bi Ca Ca Bi Ca Ca O Bi Ca Ca Bi Ca Ca O Bi Ca Ca Bi Ca Ca O Bi Ca Ca Bi Ca Ca O Bi Ca Ca Bi Ca Ca O Bi Ca Ca Bi Ca Ca O Bi Ca Ca Bi Ca Ca O Bi Ca Ca Bi Ca Ca O Bi Ca Ca Bi Ca Ca O Bi Ca F La O O La F F La O O La F F La O O La F F La O O La F F La O O La F F La O O La F F La O O La F F La O O La F F La O O La F F La O O La F F La O O La F F La O O La F F La O O La F F La O O La F F La O O La F F La O O La F F La O O La F F La O O La F F La O O La F F La O O La F", "substrate_atoms": 84, "positions_from_the_learned_potential_A": [[9.44, 0.0, 7.41], [2.36, 2.36, 7.55], [2.36, 9.44, 9.93], [9.44, 2.36, 9.94], [9.44, 9.44, 9.87], [2.36, 2.36, 12.25], [0.0, 0.0, 12.63], [2.36, 2.36, 15.48], [0.0, 0.0, 15.85], [0.0, 2.36, 18.17], [2.36, 0.0, 18.17], [2.36, 2.36, 18.17], [0.0, 0.0, 20.49], [2.36, 2.36, 20.86], [0.0, 0.0, 23.72], [2.36, 2.36, 24.09], [2.36, 0.0, 26.36], [9.44, 2.36, 26.37], [0.01, 9.43, 26.34], [2.32, 2.42, 28.83], [4.81, 4.77, 28.89], [9.44, 4.72, 7.41], [2.36, 7.08, 7.55], [2.36, 4.72, 9.93], [9.44, 7.08, 9.94], [9.44, 4.72, 9.87], [2.36, 7.08, 12.25], [0.0, 4.72, 12.63], [2.36, 7.08, 15.48], [0.0, 4.72, 15.85], [0.0, 7.08, 18.17], [2.36, 4.72, 18.17], [2.36, 7.08, 18.17], [0.0, 4.72, 20.49], [2.36, 7.08, 20.86], [0.0, 4.72, 23.72], [2.36, 7.08, 24.09], [2.36, 4.71, 26.36], [9.44, 7.07, 26.34], [9.44, 4.71, 26.28], [2.32, 7.02, 28.66], [4.57, 0.11, 29.16], [4.72, 0.0, 7.41], [7.08, 2.36, 7.55], [7.08, 9.44, 9.93], [4.72, 2.36, 9.94], [4.72, 9.44, 9.87], [7.08, 2.36, 12.25], [4.72, 0.0, 12.63], [7.08, 2.36, 15.48], [4.72, 0.0, 15.85], [4.72, 2.36, 18.17], [7.08, 0.0, 18.17], [7.08, 2.36, 18.17], [4.72, 0.0, 20.49], [7.08, 2.36, 20.86], [4.72, 0.0, 23.72], [7.08, 2.36, 24.09], [7.07, 0.01, 26.42], [4.74, 2.35, 26.41], [4.71, 0.01, 26.32], [7.17, 2.33, 28.83], [0.02, 4.7, 28.98], [4.72, 4.72, 7.41], [7.08, 7.08, 7.55], [7.08, 4.72, 9.93], [4.72, 7.08, 9.94], [4.72, 4.72, 9.87], [7.08, 7.08, 12.25], [4.72, 4.72, 12.63], [7.08, 7.08, 15.48], [4.72, 4.72, 15.85], [4.72, 7.08, 18.17], [7.08, 4.72, 18.17], [7.08, 7.08, 18.17], [4.72, 4.72, 20.49], [7.08, 7.08, 20.86], [4.72, 4.72, 23.72], [7.08, 7.08, 24.09], [7.11, 4.71, 26.38], [4.73, 7.11, 26.39], [4.74, 4.72, 26.4], [7.09, 7.13, 28.82], [0.02, 9.36, 28.9], [0.1, 6.52, 53.07], [1.02, 4.6, 51.73], [0.07, 6.5, 50.37], [8.57, 3.66, 50.65], [7.62, 5.55, 49.3], [0.07, 6.49, 47.66], [8.56, 3.66, 47.66], [1.01, 4.61, 46.04], [0.07, 6.49, 44.84], [8.56, 3.66, 44.84], [7.62, 5.55, 43.64], [0.07, 6.49, 42.02], [8.56, 3.66, 42.02], [1.01, 4.61, 40.4], [0.07, 6.49, 39.2], [8.56, 3.66, 39.2], [7.62, 5.55, 38.0], [0.07, 6.49, 36.38], [8.56, 3.66, 36.38], [1.01, 4.67, 34.67], [0.07, 6.54, 33.44], [8.53, 3.68, 33.6], [7.53, 5.49, 32.36], [9.38, 4.37, 31.13], [1.99, 2.74, 53.07], [2.91, 0.83, 51.73], [1.96, 2.72, 50.37], [1.01, 9.33, 50.65], [0.06, 1.77, 49.3], [1.95, 2.72, 47.66], [1.01, 9.33, 47.66], [2.9, 0.83, 46.04], [1.95, 2.72, 44.84], [1.01, 9.33, 44.84], [0.07, 1.77, 43.64], [1.95, 2.72, 42.02], [1.01, 9.33, 42.02], [2.9, 0.83, 40.4], [1.95, 2.72, 39.2], [1.01, 9.33, 39.2], [0.07, 1.77, 38.0], [1.95, 2.72, 36.38], [1.01, 9.33, 36.38], [2.86, 0.83, 34.86], [1.93, 2.74, 33.47], [1.06, 9.38, 33.6], [0.06, 1.86, 32.32], [0.38, 9.2, 31.03], [5.77, 4.63, 53.07], [6.68, 2.72, 51.73], [5.73, 4.61, 50.37], [4.79, 1.77, 50.65], [3.84, 3.66, 49.3], [5.73, 4.61, 47.66], [4.79, 1.77, 47.66], [6.68, 2.72, 46.04], [5.73, 4.61, 44.84], [4.79, 1.77, 44.84], [3.84, 3.66, 43.64], [5.73, 4.61, 42.02], [4.79, 1.77, 42.02], [6.68, 2.72, 40.4], [5.73, 4.61, 39.2], [4.79, 1.77, 39.2], [3.84, 3.66, 38.0], [5.73, 4.61, 36.38], [4.79, 1.77, 36.38], [6.71, 2.73, 34.85], [5.74, 4.55, 33.64], [4.79, 1.77, 33.7], [3.91, 3.54, 32.42], [4.72, 1.51, 30.99], [7.66, 0.85, 53.07], [8.57, 8.38, 51.73], [7.62, 0.83, 50.37], [6.68, 7.44, 50.65], [5.73, 9.33, 49.3], [7.62, 0.83, 47.66], [6.68, 7.44, 47.66], [8.57, 8.38, 46.04], [7.62, 0.83, 44.84], [6.68, 7.44, 44.84], [5.73, 9.33, 43.64], [7.62, 0.83, 42.02], [6.68, 7.44, 42.02], [8.57, 8.38, 40.4], [7.62, 0.83, 39.2], [6.68, 7.44, 39.2], [5.73, 9.33, 38.0], [7.62, 0.83, 36.38], [6.68, 7.44, 36.38], [8.6, 8.38, 34.71], [7.68, 0.85, 33.49], [6.66, 7.39, 33.5], [5.68, 9.35, 32.52], [4.11, 8.36, 30.99], [3.88, 8.4, 53.07], [4.79, 6.49, 51.73], [3.84, 8.39, 50.37], [2.9, 5.55, 50.65], [1.95, 7.44, 49.3], [3.84, 8.38, 47.66], [2.9, 5.55, 47.66], [4.79, 6.5, 46.04], [3.84, 8.38, 44.84], [2.9, 5.55, 44.84], [1.95, 7.44, 43.64], [3.84, 8.38, 42.02], [2.9, 5.55, 42.02], [4.79, 6.5, 40.4], [3.84, 8.38, 39.2], [2.9, 5.55, 39.2], [1.95, 7.44, 38.0], [3.84, 8.38, 36.38], [2.9, 5.55, 36.38], [4.77, 6.46, 34.78], [3.82, 8.4, 33.67], [2.91, 5.57, 33.43], [2.02, 7.58, 32.34], [5.3, 4.95, 31.01]], "relaxed_positions_A": [[9.44, 0.0, 7.41], [2.36, 2.36, 7.55], [2.36, 9.44, 9.93], [9.44, 2.36, 9.94], [9.44, 9.44, 9.87], [2.36, 2.36, 12.25], [0.0, 0.0, 12.63], [2.36, 2.36, 15.48], [0.0, 0.0, 15.85], [0.0, 2.36, 18.17], [2.36, 0.0, 18.17], [2.36, 2.36, 18.17], [0.0, 0.0, 20.49], [2.36, 2.36, 20.86], [0.0, 0.0, 23.72], [2.36, 2.36, 24.09], [2.36, -0.0, 26.38], [9.44, 2.36, 26.38], [0.01, 9.43, 26.37], [2.32, 2.42, 28.79], [4.79, 4.79, 28.88], [9.44, 4.72, 7.41], [2.36, 7.08, 7.55], [2.36, 4.72, 9.93], [9.44, 7.08, 9.94], [9.44, 4.72, 9.87], [2.36, 7.08, 12.25], [0.0, 4.72, 12.63], [2.36, 7.08, 15.48], [0.0, 4.72, 15.85], [0.0, 7.08, 18.17], [2.36, 4.72, 18.17], [2.36, 7.08, 18.17], [0.0, 4.72, 20.49], [2.36, 7.08, 20.86], [0.0, 4.72, 23.72], [2.36, 7.08, 24.09], [2.35, 4.72, 26.36], [9.44, 7.07, 26.36], [9.44, 4.72, 26.31], [2.32, 7.01, 28.68], [4.55, 0.12, 29.13], [4.72, 0.0, 7.41], [7.08, 2.36, 7.55], [7.08, 9.44, 9.93], [4.72, 2.36, 9.94], [4.72, 9.44, 9.87], [7.08, 2.36, 12.25], [4.72, 0.0, 12.63], [7.08, 2.36, 15.48], [4.72, 0.0, 15.85], [4.72, 2.36, 18.17], [7.08, 0.0, 18.17], [7.08, 2.36, 18.17], [4.72, 0.0, 20.49], [7.08, 2.36, 20.86], [4.72, 0.0, 23.72], [7.08, 2.36, 24.09], [7.07, 0.01, 26.43], [4.73, 2.35, 26.41], [4.71, 0.01, 26.38], [7.16, 2.34, 28.79], [0.04, 4.69, 28.98], [4.72, 4.72, 7.41], [7.08, 7.08, 7.55], [7.08, 4.72, 9.93], [4.72, 7.08, 9.94], [4.72, 4.72, 9.87], [7.08, 7.08, 12.25], [4.72, 4.72, 12.63], [7.08, 7.08, 15.48], [4.72, 4.72, 15.85], [4.72, 7.08, 18.17], [7.08, 4.72, 18.17], [7.08, 7.08, 18.17], [4.72, 4.72, 20.49], [7.08, 7.08, 20.86], [4.72, 4.72, 23.72], [7.08, 7.08, 24.09], [7.11, 4.71, 26.38], [4.73, 7.11, 26.41], [4.75, 4.73, 26.41], [7.11, 7.11, 28.84], [0.02, 9.37, 28.9], [0.09, 6.52, 53.06], [1.01, 4.61, 51.72], [0.06, 6.5, 50.36], [8.56, 3.67, 50.64], [7.61, 5.56, 49.29], [0.05, 6.5, 47.65], [8.55, 3.67, 47.65], [1.0, 4.61, 46.03], [0.05, 6.5, 44.83], [8.55, 3.67, 44.83], [7.61, 5.56, 43.63], [0.05, 6.5, 42.01], [8.55, 3.67, 42.01], [1.0, 4.61, 40.39], [0.05, 6.5, 39.19], [8.55, 3.67, 39.19], [7.61, 5.56, 37.99], [0.05, 6.5, 36.37], [8.55, 3.67, 36.37], [1.0, 4.69, 34.63], [0.06, 6.55, 33.41], [8.51, 3.68, 33.59], [7.5, 5.48, 32.31], [9.38, 4.36, 31.14], [1.98, 2.74, 53.06], [2.89, 0.83, 51.72], [1.95, 2.73, 50.36], [1.0, 9.33, 50.64], [0.05, 1.78, 49.29], [1.94, 2.72, 47.65], [1.0, 9.33, 47.65], [2.89, 0.84, 46.03], [1.94, 2.72, 44.83], [1.0, 9.33, 44.83], [0.06, 1.78, 43.63], [1.94, 2.72, 42.01], [1.0, 9.33, 42.01], [2.89, 0.84, 40.39], [1.94, 2.72, 39.19], [1.0, 9.33, 39.19], [0.06, 1.78, 37.99], [1.94, 2.72, 36.37], [1.0, 9.33, 36.37], [2.85, 0.84, 34.84], [1.92, 2.74, 33.46], [1.05, 9.38, 33.6], [0.06, 1.86, 32.32], [0.36, 9.22, 31.04], [5.76, 4.63, 53.06], [6.67, 2.72, 51.72], [5.72, 4.61, 50.36], [4.78, 1.78, 50.64], [3.83, 3.67, 49.29], [5.72, 4.61, 47.65], [4.78, 1.78, 47.65], [6.67, 2.72, 46.03], [5.72, 4.61, 44.83], [4.78, 1.78, 44.83], [3.83, 3.67, 43.63], [5.72, 4.61, 42.01], [4.78, 1.78, 42.01], [6.67, 2.72, 40.39], [5.72, 4.61, 39.19], [4.78, 1.78, 39.19], [3.83, 3.67, 37.99], [5.72, 4.61, 36.37], [4.78, 1.78, 36.37], [6.7, 2.73, 34.83], [5.72, 4.54, 33.62], [4.78, 1.77, 33.7], [3.92, 3.52, 32.38], [4.72, 1.54, 30.99], [7.64, 0.86, 53.06], [8.56, 8.39, 51.72], [7.61, 0.84, 50.36], [6.67, 7.44, 50.64], [5.72, 9.34, 49.29], [7.61, 0.83, 47.65], [6.66, 7.45, 47.65], [8.55, 8.39, 46.03], [7.61, 0.83, 44.83], [6.67, 7.45, 44.83], [5.72, 9.34, 43.63], [7.61, 0.83, 42.01], [6.66, 7.45, 42.01], [8.55, 8.39, 40.39], [7.61, 0.83, 39.19], [6.67, 7.45, 39.19], [5.72, 9.34, 37.99], [7.61, 0.83, 36.37], [6.66, 7.45, 36.37], [8.59, 8.38, 34.67], [7.67, 0.85, 33.48], [6.65, 7.39, 33.49], [5.66, 9.36, 32.49], [4.06, 8.41, 30.99], [3.87, 8.41, 53.06], [4.78, 6.5, 51.72], [3.83, 8.39, 50.36], [2.89, 5.56, 50.64], [1.94, 7.45, 49.29], [3.83, 8.39, 47.65], [2.89, 5.56, 47.65], [4.78, 6.5, 46.03], [3.83, 8.39, 44.83], [2.89, 5.56, 44.83], [1.94, 7.45, 43.63], [3.83, 8.39, 42.01], [2.89, 5.56, 42.01], [4.78, 6.5, 40.39], [3.83, 8.39, 39.19], [2.89, 5.56, 39.19], [1.94, 7.45, 37.99], [3.83, 8.39, 36.37], [2.89, 5.56, 36.37], [4.75, 6.46, 34.74], [3.81, 8.4, 33.66], [2.9, 5.58, 33.41], [2.01, 7.6, 32.28], [5.29, 4.93, 31.0]], "largest_force_eV_per_A": 0.071}, "notes_on_the_results": {"warnings": ["In the slab of LaOF, the elements' potentials have shifted from the bulk's by amounts that differ by 0.49 eV, and their mean places its edges.", "LaOF's bare levels, and so the dipole, are those of its partly filled plane, and may be far from a real surface's. So may the line-up, where the crystals hardly bond.", "The joined cell has rearranged, moving an atom of F in LaOF by 2.8 Å, and another search could end elsewhere.", "Alone, the slab of LaOF has rearranged, moving an atom of F by 2.8 Å, much as in the joined cell. Its bare levels are that slab's, and the work is measured against it."]}, "run_times": ["structure search with the learned potential PET-MAD and D3 (204 atoms): 277 s on 16 vCPUs (Intel Xeon).", "r²SCAN+rVV10 potentials and edges of a bulk crystal in our DFT code, 2 runs (6 to 7 atoms): 4 to 9 s each on 16 vCPUs (AMD EPYC, Intel Xeon).", "HSE06 band edges of a bulk crystal in our DFT code, 2 runs (6 to 7 atoms): 7 to 8 s each on 16 vCPUs (AMD EPYC).", "r²SCAN+rVV10 relaxation of a slab in our DFT code, 3 runs (84 to 204 atoms): 98 to 1,457 s each on 16 vCPUs (Intel Xeon).", "r²SCAN+rVV10 single point of a slab in our DFT code, 3 runs (84 to 204 atoms): 64 to 451 s each on 16 vCPUs (Intel Xeon)."]}